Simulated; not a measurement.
{"formula": "Ti2Rh5Pt", "space_group": "Pbam", "property": "Bader charges", "method": {"name": "r²SCAN, with Bader's analysis of the density", "program": "our DFT code", "known_error": "In our tests on over 100 crystals, our DFT code's and VASP's mean charges of an element differed by 0.01 e in the median, and by about 0.3 e at most, in perchlorates, where our DFT code's match a calculation with all the electrons."}, "notes": ["A Bader charge is not an oxidation state: in a salt it's usually smaller, and in an alloy it also counts how the atoms share the space.", "Our own script averages the atoms' charges, and gives any maximum of the density on a bond between two like atoms of a non-metal or metalloid to those atoms.", "Electrons between the atoms, as in an electride, count as an atom's unless the density has a maximum there.", "The values leave out spin–orbit coupling."], "values": {"mean_charges_e": {"Ti": 1.58, "Rh": -0.46, "Pt": -0.84}, "mean_basin_volumes_Å3": {"Ti": 8.8, "Rh": 15.5, "Pt": 17.8}}, "structure": {"cell": {"a": 5.417, "b": 10.837, "c": 3.842}, "sites": [["Ti", "4g", 0.2434, 0.1278, 0], ["Rh", "2b", 0, 0, 0.5], ["Rh", "4g", 0.2503, 0.3739, 0], ["Rh", "4h", 0.0016, 0.7509, 0.5], ["Pt", "2d", 0, 0.5, 0.5]], "relaxed_in": "r²SCAN", "starting_structure": "a guess, made by putting other elements into another crystal's structure, and relaxing or resizing it with learned potentials"}, "ground_state": {"method": "r²SCAN", "program": "our DFT code", "energy_above_hull_meV_per_atom": 0, "magnetic_order": "none"}, "run_times": {"this_property": ["Our DFT code, r²SCAN single point with Bader charges (16 atoms, 420 k-points): 21 s on 16 vCPUs (Intel Xeon)."]}}